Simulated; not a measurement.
{"series": "Wet etching of Si(OH)₃–NH₂ by F⁻", "what_changes": "the number of explicit waters", "about": "These values are gathered from the members' own records, and the series may have further members that aren't given here. A pair of members is compared in the methods that have both. The methods disagree on it if two put it in opposite orders, each by more than any stated margin, and it's otherwise too close to tell if one is within that margin. Signs are counted likewise. A percentage is null where the mean size is within the margin. Agreement between methods doesn't show that they're right.", "quantities": [{"quantity": "the free-energy barrier at 25 °C, in kJ/mol, as the largest rise from the separate reactants, their complex or an intermediate", "methods_and_checks": ["Each cluster is a free molecule, whose name gives the bond that breaks after a dash, or as atoms 1 and 2 of its SMILES, and one step's rate isn't a film's etch rate. The functionals' values are def2-TZVPD single points by PySCF 2.15.1, in SMD water unless another continuum is named, on B3LYP-D4's structures, which a learned potential proposed, and with B3LYP-D4's vibrations. Any CCSD(T) is Psi4 1.11's DLPNO, with MP2's correction to the basis limit and ωB97M-V's solvation. The separate reactants are the cluster alone, and the etchant with its waters, each at 1 mol/L but for water, which is pure. Every method's barrier is along the path whose top is the lowest found by ωB97M-V, though it may start from a minimum beside that path, and every method's highest free energy is on that same path, which needn't be the lowest by the other methods. These calculations missed their check against measurements. ωB97M-V's barriers are 13 kJ/mol (17%) off on average for molecules in water, and order 49 of 53 clearly different pairs rightly, but its differences are about as far off as the measured ones are large. Against films' etch rates it's 27 kJ/mol (30%) off for Si, Ge and their compounds, and 44 (54%) too low for metals' oxides. It orders only 24 of 35 clear pairs of films rightly, and wrongly makes nitride faster than silica in dilute HF, and Ge slower than Si in H₂O₂.", {"for": ["no further water molecules", "1 further water molecule"], "about": "The continuum alone hydrates a small ion too weakly, so with few waters the separate reactants lie too high, by tens of kJ/mol where there are none, and the levels above them are too low. The barrier can still be much higher, with so little water to carry a proton or hydrate the group that leaves."}], "members": [{"member": "no further water molecules", "note": "Associative.", "ωB97M-V": 53.3, "PBE0-D3(BJ)": 60.6, "r²SCAN-D4": 54.5, "LC-ωPBE-D3(BJ)": 58.3, "CCSD(T)": 56.9, "ωB97M-V in C-PCM": 72.1}, {"member": "1 further water molecule", "note": "Associative.", "ωB97M-V": 24.7, "PBE0-D3(BJ)": 27.7, "r²SCAN-D4": 23.9, "LC-ωPBE-D3(BJ)": 25.1, "CCSD(T)": 23.3, "ωB97M-V in C-PCM": 31.6}, {"member": "2 further water molecules", "note": "Associative.", "ωB97M-V": 33.9, "PBE0-D3(BJ)": 38.4, "r²SCAN-D4": 35.4, "LC-ωPBE-D3(BJ)": 41.6, "CCSD(T)": 37.2, "ωB97M-V in C-PCM": 35.8}, {"member": "3 further water molecules", "note": "Associative.", "ωB97M-V": 46.0, "PBE0-D3(BJ)": 41.6, "r²SCAN-D4": 33.5, "LC-ωPBE-D3(BJ)": 49.8, "CCSD(T)": 46.9, "ωB97M-V in C-PCM": 40.8}, {"member": "4 further water molecules", "note": "Associative.", "ωB97M-V": 58.0, "PBE0-D3(BJ)": 59.6, "r²SCAN-D4": 51.2, "LC-ωPBE-D3(BJ)": 66.3, "CCSD(T)": 62.7, "ωB97M-V in C-PCM": 53.4}, {"member": "6 further water molecules", "note": "Associative.", "ωB97M-V": 56.0, "PBE0-D3(BJ)": 51.5, "r²SCAN-D4": 41.9, "LC-ωPBE-D3(BJ)": 59.8, "ωB97M-V in C-PCM": 50.7}], "agreement": {"margin": 4.0, "all methods": {"on_each_member's_sign": {"agree": 6, "disagree": 0}, "on_each_pair's_order": {"agree": 11, "disagree": 1, "too_close_to_tell": 3}}, "PBE0-D3(BJ) against ωB97M-V": {"on_each_member's_sign": {"agree": 6, "disagree": 0}, "on_each_pair's_order": {"agree": 11, "disagree": 0, "too_close_to_tell": 4}, "mean_difference": 1.25, "mean_absolute_difference_as_percent_of_the_mean_size": 9.3, "mean_absolute_difference_in_changes_between_members_as_percent_of_their_mean_size": 36.3}, "r²SCAN-D4 against ωB97M-V": {"on_each_member's_sign": {"agree": 6, "disagree": 0}, "on_each_pair's_order": {"agree": 11, "disagree": 0, "too_close_to_tell": 4}, "mean_difference": -5.25, "mean_absolute_difference_as_percent_of_the_mean_size": 13.6, "mean_absolute_difference_in_changes_between_members_as_percent_of_their_mean_size": 52.1}, "LC-ωPBE-D3(BJ) against ωB97M-V": {"on_each_member's_sign": {"agree": 6, "disagree": 0}, "on_each_pair's_order": {"agree": 13, "disagree": 0, "too_close_to_tell": 2}, "mean_difference": 4.83, "mean_absolute_difference_as_percent_of_the_mean_size": 10.7, "mean_absolute_difference_in_changes_between_members_as_percent_of_their_mean_size": 21.8}, "ωB97M-V in C-PCM against ωB97M-V": {"on_each_member's_sign": {"agree": 6, "disagree": 0}, "on_each_pair's_order": {"agree": 12, "disagree": 1, "too_close_to_tell": 2}, "mean_difference": 2.08, "mean_absolute_difference_as_percent_of_the_mean_size": 15.7, "mean_absolute_difference_in_changes_between_members_as_percent_of_their_mean_size": 68.0}, "CCSD(T) against ωB97M-V": {"on_each_member's_sign": {"agree": 5, "disagree": 0}, "on_each_pair's_order": {"agree": 10, "disagree": 0}, "mean_difference": 2.22, "mean_absolute_difference_as_percent_of_the_mean_size": 6.4, "mean_absolute_difference_in_changes_between_members_as_percent_of_their_mean_size": 17.3}}}, {"quantity": "the path's highest free energy above the separate reactants at 25 °C, in kJ/mol", "methods_and_checks": ["Each cluster is a free molecule, whose name gives the bond that breaks after a dash, or as atoms 1 and 2 of its SMILES, and one step's rate isn't a film's etch rate. The functionals' values are def2-TZVPD single points by PySCF 2.15.1, in SMD water unless another continuum is named, on B3LYP-D4's structures, which a learned potential proposed, and with B3LYP-D4's vibrations. Any CCSD(T) is Psi4 1.11's DLPNO, with MP2's correction to the basis limit and ωB97M-V's solvation. The separate reactants are the cluster alone, and the etchant with its waters, each at 1 mol/L but for water, which is pure. Every method's barrier is along the path whose top is the lowest found by ωB97M-V, though it may start from a minimum beside that path, and every method's highest free energy is on that same path, which needn't be the lowest by the other methods. These calculations missed their check against measurements. ωB97M-V's barriers are 13 kJ/mol (17%) off on average for molecules in water, and order 49 of 53 clearly different pairs rightly, but its differences are about as far off as the measured ones are large. Against films' etch rates it's 27 kJ/mol (30%) off for Si, Ge and their compounds, and 44 (54%) too low for metals' oxides. It orders only 24 of 35 clear pairs of films rightly, and wrongly makes nitride faster than silica in dilute HF, and Ge slower than Si in H₂O₂.", {"for": ["no further water molecules", "1 further water molecule"], "about": "The continuum alone hydrates a small ion too weakly, so with few waters the separate reactants lie too high, by tens of kJ/mol where there are none, and the levels above them are too low. The barrier can still be much higher, with so little water to carry a proton or hydrate the group that leaves."}], "members": [{"member": "no further water molecules", "ωB97M-V": 22.0, "PBE0-D3(BJ)": 24.1, "r²SCAN-D4": 12.6, "LC-ωPBE-D3(BJ)": 28.8, "CCSD(T)": 23.2, "ωB97M-V in C-PCM": 41.8}, {"member": "1 further water molecule", "ωB97M-V": 15.3, "PBE0-D3(BJ)": 14.6, "r²SCAN-D4": 6.2, "LC-ωPBE-D3(BJ)": 19.6, "CCSD(T)": 13.4, "ωB97M-V in C-PCM": 19.3}, {"member": "2 further water molecules", "ωB97M-V": 33.9, "PBE0-D3(BJ)": 37.8, "r²SCAN-D4": 30.3, "LC-ωPBE-D3(BJ)": 41.6, "CCSD(T)": 37.2, "ωB97M-V in C-PCM": 35.8}, {"member": "3 further water molecules", "ωB97M-V": 46.0, "PBE0-D3(BJ)": 41.6, "r²SCAN-D4": 33.5, "LC-ωPBE-D3(BJ)": 49.8, "CCSD(T)": 46.9, "ωB97M-V in C-PCM": 40.8}, {"member": "4 further water molecules", "ωB97M-V": 58.0, "PBE0-D3(BJ)": 59.6, "r²SCAN-D4": 51.2, "LC-ωPBE-D3(BJ)": 66.3, "CCSD(T)": 62.7, "ωB97M-V in C-PCM": 53.4}, {"member": "6 further water molecules", "ωB97M-V": 56.0, "PBE0-D3(BJ)": 51.5, "r²SCAN-D4": 41.9, "LC-ωPBE-D3(BJ)": 59.8, "ωB97M-V in C-PCM": 50.7}], "agreement": {"margin": 4.0, "all methods": {"on_each_member's_sign": {"agree": 6, "disagree": 0}, "on_each_pair's_order": {"agree": 11, "disagree": 1, "too_close_to_tell": 3}}, "PBE0-D3(BJ) against ωB97M-V": {"on_each_member's_sign": {"agree": 6, "disagree": 0}, "on_each_pair's_order": {"agree": 13, "disagree": 0, "too_close_to_tell": 2}, "mean_difference": -0.333, "mean_absolute_difference_as_percent_of_the_mean_size": 7.4, "mean_absolute_difference_in_changes_between_members_as_percent_of_their_mean_size": 19.5}, "r²SCAN-D4 against ωB97M-V": {"on_each_member's_sign": {"agree": 6, "disagree": 0}, "on_each_pair's_order": {"agree": 13, "disagree": 0, "too_close_to_tell": 2}, "mean_difference": -9.25, "mean_absolute_difference_as_percent_of_the_mean_size": 24.0, "mean_absolute_difference_in_changes_between_members_as_percent_of_their_mean_size": 21.3}, "LC-ωPBE-D3(BJ) against ωB97M-V": {"on_each_member's_sign": {"agree": 6, "disagree": 0}, "on_each_pair's_order": {"agree": 14, "disagree": 0, "too_close_to_tell": 1}, "mean_difference": 5.78, "mean_absolute_difference_as_percent_of_the_mean_size": 15.0, "mean_absolute_difference_in_changes_between_members_as_percent_of_their_mean_size": 11.2}, "ωB97M-V in C-PCM against ωB97M-V": {"on_each_member's_sign": {"agree": 6, "disagree": 0}, "on_each_pair's_order": {"agree": 12, "disagree": 1, "too_close_to_tell": 2}, "mean_difference": 1.77, "mean_absolute_difference_as_percent_of_the_mean_size": 17.6, "mean_absolute_difference_in_changes_between_members_as_percent_of_their_mean_size": 48.7}, "CCSD(T) against ωB97M-V": {"on_each_member's_sign": {"agree": 5, "disagree": 0}, "on_each_pair's_order": {"agree": 10, "disagree": 0}, "mean_difference": 1.64, "mean_absolute_difference_as_percent_of_the_mean_size": 6.8, "mean_absolute_difference_in_changes_between_members_as_percent_of_their_mean_size": 14.3}}}]}